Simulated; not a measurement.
{"material": "F-43m SiC(111)B on I-42d MgSiAs₂(100)", "family": "junctions of semiconductors and insulators", "design": {"substrate": "MgSiAs2", "film": "SiC", "fit": 1}, "method": "One abrupt interface between two stoichiometric slabs in vacuum, at 0 K, with the film strained to the substrate. Indices are on the axes of each space group's standard setting. Each crystal was relaxed beforehand in r²SCAN+rVV10 in VASP. The learned potential PET-MAD ranked its faces and endings, and with D3 chose the arrangement, and but for magnetic metals and some other magnets set the film's thinning and inner displacements and each slab's far face, which DFT holds as they are. r²SCAN+rVV10 in our DFT code (PAW, 480 eV, dipole correction) relaxed up to 6 Å on each side of the interface, and the same atoms of each slab alone, for up to three pairs of endings. The values are those of the pair with the highest work of separation less the cost of its two cuts, which is the potential's less what the bare slabs gain in DFT. Band edges are those of the unstrained bulk crystals in HSE06, plus any spin–orbit shift from r²SCAN in VASP, lined up by the atoms' potentials in each slab's middle, and followed to the interface along any field there.", "check_against_measurements": {"summary": "The valence offsets were compared with published measurements on 103 pairs, whatever face was measured, and the conduction offsets on 40, many of them derived from measured gaps. They were 0.91 and 0.93 eV off (root mean square). Half of the valence offsets were within 0.38 eV, but 19 missed by over 1 eV, and the worst by 3.9 eV. Sorted afterwards, those with a face that is said to be made neutral by a partly filled plane, or with a warning of a field, did no better than predicting no change, and those with a gap of over 6 eV were about 1.2 eV off. The work and the dipole are unchecked. About a fifth of the library was added after this comparison: most of its magnets, ordered alloys and semimetals, every crystal of over 24 atoms, and those with Pr, Nd or a noble gas.", "properties": {"valence offset": {"bar": "missed, with a mean error in a change of 0.92 eV, against a bar of 0.35 and 1.76 for predicting no change", "least_change_taken_as_resolved": "0.95 eV"}, "conduction offset": {"bar": "missed, with a mean error in a change of 0.70 eV, against a bar of 0.35 and 1.42 for predicting no change", "least_change_taken_as_resolved": "0.95 eV"}}}, "warnings": ["Nothing tests how far the two crystals would react in time, or whether this interface could be grown. Other faces, endings or oxygen contents can give very different values."], "caution": "Some of these results are doubtful; see the notes after them.", "substrate": {"formula": "MgSiAs2", "space_group": "I-42d", "lattice_lengths_A": [5.901, 5.901, 10.67], "face": "(100)", "cells_in_the_ending": 1, "outer_planes_before_relaxing": "As₂, Mg₂Si₂ at 1.5 Å, As₃ at 2.9 Å (the cut goes through a plane of As₄, and leaves it partly filled, with As₂)", "on_the_relaxed_bare_face": "each element's outermost atom lies at a depth of 0.0 Å for As, 1.6 Å for Si and 1.7 Å for Mg", "hse06_gap_eV": 1.76, "r2scan_rvv10_gap_without_spin_orbit_coupling_eV": 1.47, "spin_orbit_coupling_included": true, "bare_ionisation_energy_eV": 5.53, "bare_electron_affinity_eV": 3.77}, "film": {"formula": "SiC", "space_group": "F-43m", "lattice_lengths_A": [4.35, 4.35, 4.35], "face": "(111)B", "cells_in_the_ending": 4, "outer_planes_before_relaxing": "C₃, Si₄ at 0.6 Å, C₄ at 2.5 Å", "on_the_relaxed_bare_face": "each element's outermost atom lies at a depth of 0.0 Å for C and 0.5 Å for Si", "note": "The lattice lengths are the unstrained crystal's, and the bare levels the strained film's.", "hse06_gap_eV": 2.22, "r2scan_rvv10_gap_without_spin_orbit_coupling_eV": 1.68, "spin_orbit_coupling_included": false, "bare_ionisation_energy_eV": 7.3, "bare_electron_affinity_eV": 5.08}, "fit": "8 cells of SiC(111)B on 1 of MgSiAs₂(100), with [10-1] along [010], in 63.0 Å² and 208 atoms; the film is strained by +0.1% and −4.1% in the plane and +0.5% along its normal", "values": {"valence_offset_eV": -0.69, "conduction_offset_eV": -0.22, "work_of_separation_J_per_m2": 2.82, "shortest_distance_across_A": 1.85, "interface_dipole_eV": 1.08, "alignment": "staggered (type II), with the lower conduction edge in SiC and the higher valence edge in MgSiAs₂"}, "standard_errors": {}, "definitions": {"valence_offset_eV": "The film's valence edge less the substrate's.", "conduction_offset_eV": "The film's conduction edge less the substrate's.", "work_of_separation_J_per_m2": "The energy to part the interface into two relaxed slabs, with the film still strained.", "shortest_distance_across_A": "The shortest distance between an atom of the substrate and one of the film.", "interface_dipole_eV": "How far joining raises the film's levels against the substrate's, from where a common vacuum level puts them."}, "search": ["the learned potential PET-MAD, with D3's dispersion, relaxed 64 placings of 4 pairs of endings, and has a work of separation of 2.84 J/m² for this one", "MgSiAs₂ ends, before relaxing and in one cell of its face, in As₂, Mg₂Si₂ at 1.5 Å, As₃ at 2.9 Å (the cut goes through a plane of As₄, and leaves it partly filled, with As₂)", "SiC(111)B is made neutral by a partly filled outer plane, and ends, before relaxing and in 4 cells of its face, in C₃, Si₄ at 0.6 Å, C₄ at 2.5 Å"], "other_endings": ["in the same DFT with MgSiAs₂ ending in MgSi, As₃ at 1.4 Å, As at 1.7 Å, Mg₂Si₂ at 3.0 Å (the cut goes through a plane of Mg₂Si₂, and leaves it partly filled, with MgSi), which ranks 0.34 J/m² behind: valence offset −1.20 eV, conduction offset −0.74 eV, dipole +0.78 eV and work of separation 2.56 J/m², with a bare ionisation energy of 5.32 eV for MgSiAs₂ and C–Si nearest across (its joined cell's furthest atom, of Mg, moved 1.74 Å; less sure, for states deep in a bare slab's gap, a rearranged joined cell and a rearranged bare slab)", "in the same DFT with MgSiAs₂ ending in MgSi, As₃ at 1.4 Å, As at 1.7 Å, Mg₂Si₂ at 3.0 Å (the cut goes through a plane of Mg₂Si₂, and leaves it partly filled, with MgSi) and SiC ending in Si, C₄ at 1.9 Å, Si₄ at 2.5 Å, which ranks 0.79 J/m² behind: valence offset +0.15 eV, conduction offset +0.62 eV, dipole +0.45 eV and work of separation 1.92 J/m², with a bare ionisation energy of 5.32 eV for MgSiAs₂, a bare ionisation energy of 5.61 eV for SiC and C–Si nearest across (its joined cell's furthest atom, of Si, moved 1.73 Å; less sure, for a field in a slab, states deep in a bare slab's gap, a rearranged joined cell, a rearranged bare slab and the start of a reaction or of mixing)"], "bonding": "shortest distance across 1.85 Å (C–Si, the film's atom first); contacts within 1.17 times their covalent radii and 0.7 Å of both atoms' shortest: C–Si 3.2 per nm² at 1.85–1.91 Å, C–As 1.6 per nm² at 2.00 Å, C–Mg 6.4 per nm² at 2.25–2.50 Å, Si–As 4.8 per nm² at 2.44–2.53 Å, Si–Mg 4.8 per nm² at 2.68–2.90 Å", "structure": {"cell_A": [[5.901, 0.0, 0.0], [0.0, 10.67, 0.0], [0.0, 0.0, 60.48]], "symbols": "As As Mg Mg Si Si As As As As Mg Mg Si Si As As As As Mg Mg Si Si As As As As Mg Mg Si Si As As As As Mg Mg Si Si As As As As Mg Mg Si Si As As As As Mg Mg Si Si As As As As Mg Mg Si Si As As C Si Si Si Si C C C C Si Si Si Si C C C C Si Si Si Si C C C C Si Si Si Si C C C C Si Si Si Si C C C C Si Si Si Si C C C C Si Si Si Si C C C C Si Si Si Si C C C C Si Si Si Si C C C C Si Si Si Si C C C C Si Si Si Si C C C C Si Si Si Si C C C C Si Si Si Si C C C C Si Si Si Si C C C C Si Si Si Si C C C C Si Si Si Si C C C C Si Si Si Si C C C C Si Si Si Si C C C", "substrate_atoms": 64, "positions_from_the_learned_potential_A": [[1.78, 7.58, 7.1], [3.78, 9.16, 7.36], [2.56, 5.86, 8.86], [0.6, 1.8, 9.04], [2.55, 0.05, 8.73], [5.88, 8.21, 8.67], [1.26, 9.43, 10.24], [4.12, 1.33, 10.02], [4.72, 6.59, 10.01], [1.46, 3.97, 10.3], [5.72, 0.16, 11.76], [3.0, 7.98, 11.59], [5.89, 5.32, 11.61], [2.98, 2.68, 11.59], [4.43, 4.0, 12.88], [1.26, 6.67, 13.09], [1.69, 1.33, 13.09], [4.43, 9.34, 13.31], [2.95, 5.33, 14.57], [0.0, 2.67, 14.57], [2.95, 0.0, 14.57], [0.0, 8.0, 14.57], [1.48, 9.34, 15.83], [4.21, 1.33, 16.04], [4.64, 6.67, 16.04], [1.48, 4.0, 16.26], [0.0, 0.0, 17.52], [2.95, 8.0, 17.52], [0.0, 5.33, 17.52], [2.95, 2.67, 17.52], [4.43, 4.0, 18.78], [1.26, 6.67, 18.99], [1.69, 1.33, 18.99], [4.43, 9.34, 19.21], [2.95, 5.33, 20.47], [0.0, 2.67, 20.47], [2.95, 0.0, 20.47], [0.0, 8.0, 20.47], [1.48, 9.34, 21.73], [4.21, 1.33, 21.94], [4.64, 6.67, 21.94], [1.48, 4.0, 22.16], [0.0, 0.0, 23.42], [2.95, 8.0, 23.42], [0.0, 5.33, 23.42], [2.95, 2.67, 23.42], [4.43, 4.0, 24.68], [1.26, 6.67, 24.9], [1.69, 1.33, 24.9], [4.45, 9.29, 25.05], [3.09, 5.53, 26.28], [0.06, 2.79, 26.42], [2.99, 10.59, 26.33], [0.07, 8.06, 26.33], [1.5, 9.27, 27.68], [4.31, 1.2, 27.78], [4.56, 6.98, 27.84], [1.32, 4.65, 27.98], [5.77, 10.5, 29.36], [3.13, 8.16, 29.54], [5.75, 5.8, 29.41], [2.26, 3.48, 29.65], [4.56, 3.82, 30.43], [2.46, 1.19, 29.36], [0.15, 4.83, 53.38], [4.73, 4.06, 52.23], [0.15, 6.41, 52.25], [1.47, 4.05, 52.24], [3.1, 6.65, 51.65], [1.63, 5.72, 51.37], [0.15, 3.05, 51.37], [4.56, 5.73, 51.37], [3.1, 3.05, 51.9], [0.15, 3.05, 49.51], [1.61, 5.7, 49.51], [3.1, 3.03, 49.68], [4.58, 5.7, 49.51], [3.1, 4.77, 48.93], [4.59, 7.47, 48.93], [0.15, 4.79, 48.89], [1.6, 7.47, 48.93], [4.57, 7.44, 47.03], [3.1, 4.78, 47.03], [1.62, 7.44, 47.03], [0.15, 4.78, 47.03], [4.57, 3.87, 46.39], [0.15, 6.54, 46.39], [1.62, 3.87, 46.39], [3.1, 6.54, 46.39], [0.15, 6.55, 44.51], [4.57, 3.89, 44.51], [3.1, 6.55, 44.51], [1.62, 3.89, 44.51], [0.15, 2.98, 43.87], [1.62, 5.65, 43.87], [3.1, 2.98, 43.87], [4.57, 5.65, 43.87], [1.62, 5.67, 41.99], [0.15, 3.0, 41.99], [4.57, 5.67, 41.99], [3.1, 3.0, 41.99], [4.57, 7.43, 41.34], [3.1, 4.76, 41.34], [1.62, 7.43, 41.34], [0.15, 4.76, 41.34], [3.1, 4.78, 39.46], [1.62, 2.11, 39.46], [0.15, 4.78, 39.46], [4.57, 2.11, 39.46], [0.15, 6.54, 38.82], [4.57, 3.87, 38.82], [3.1, 6.54, 38.82], [1.62, 3.87, 38.82], [4.57, 3.89, 36.94], [0.15, 6.55, 36.94], [1.62, 3.89, 36.94], [3.1, 6.55, 36.94], [1.62, 5.64, 36.29], [0.14, 2.97, 36.29], [4.57, 5.64, 36.29], [3.1, 2.98, 36.28], [0.14, 2.95, 34.42], [1.63, 5.64, 34.43], [3.1, 2.97, 34.4], [4.57, 5.65, 34.43], [3.12, 4.74, 33.75], [1.62, 2.03, 33.82], [0.14, 4.72, 33.8], [4.57, 2.05, 33.71], [4.55, 7.39, 31.85], [3.0, 4.92, 31.89], [4.64, 1.78, 31.83], [0.25, 4.8, 31.98], [0.15, 6.48, 31.18], [1.62, 3.76, 31.36], [3.03, 6.63, 31.2], [3.1, 10.16, 53.38], [1.78, 9.39, 52.23], [3.1, 1.07, 52.25], [4.42, 9.39, 52.24], [0.15, 1.31, 51.65], [4.58, 0.39, 51.37], [3.1, 8.39, 51.37], [1.61, 0.39, 51.37], [0.15, 8.38, 51.9], [3.1, 8.38, 49.51], [4.57, 0.36, 49.51], [0.15, 8.37, 49.68], [1.63, 0.36, 49.51], [0.15, 10.1, 48.93], [1.64, 2.14, 48.93], [3.1, 10.13, 48.89], [4.55, 2.13, 48.93], [1.62, 2.11, 47.03], [0.15, 10.11, 47.03], [4.57, 2.11, 47.03], [3.1, 10.11, 47.03], [1.62, 9.2, 46.39], [3.1, 1.2, 46.39], [4.57, 9.2, 46.39], [0.15, 1.2, 46.39], [3.1, 1.22, 44.51], [1.62, 9.22, 44.51], [0.15, 1.22, 44.51], [4.57, 9.22, 44.51], [3.1, 8.32, 43.87], [4.57, 0.31, 43.87], [0.15, 8.32, 43.87], [1.62, 0.31, 43.87], [4.57, 0.33, 41.99], [3.1, 8.33, 41.99], [1.62, 0.33, 41.99], [0.15, 8.33, 41.99], [1.62, 2.09, 41.34], [0.15, 10.09, 41.34], [4.57, 2.09, 41.34], [3.1, 10.09, 41.34], [0.15, 10.11, 39.46], [4.57, 7.44, 39.46], [3.1, 10.11, 39.46], [1.62, 7.44, 39.46], [3.1, 1.2, 38.82], [1.62, 9.2, 38.82], [0.15, 1.2, 38.82], [4.57, 9.2, 38.82], [1.62, 9.22, 36.94], [3.1, 1.22, 36.94], [4.57, 9.22, 36.94], [0.15, 1.22, 36.94], [4.57, 0.31, 36.28], [3.1, 8.31, 36.29], [1.62, 0.3, 36.31], [0.14, 8.3, 36.31], [3.1, 8.28, 34.42], [4.57, 0.29, 34.41], [0.13, 8.28, 34.46], [1.62, 0.28, 34.45], [0.15, 10.02, 33.82], [4.58, 7.39, 33.75], [3.09, 10.04, 33.78], [1.6, 7.4, 33.78], [1.59, 1.98, 31.98], [0.17, 9.93, 31.97], [1.58, 7.47, 31.92], [3.14, 9.99, 31.92], [3.05, 1.07, 31.27], [4.59, 9.12, 31.15], [0.24, 0.96, 31.27]], "relaxed_positions_A": [[1.78, 7.58, 7.1], [3.78, 9.16, 7.36], [2.56, 5.86, 8.86], [0.6, 1.8, 9.04], [2.55, 0.05, 8.73], [5.88, 8.21, 8.67], [1.26, 9.43, 10.24], [4.12, 1.33, 10.02], [4.72, 6.59, 10.01], [1.46, 3.97, 10.3], [5.72, 0.16, 11.76], [3.0, 7.98, 11.59], [5.89, 5.32, 11.61], [2.98, 2.68, 11.59], [4.43, 4.0, 12.88], [1.26, 6.67, 13.09], [1.69, 1.33, 13.09], [4.43, 9.34, 13.31], [2.95, 5.33, 14.57], [0.0, 2.67, 14.57], [2.95, 0.0, 14.57], [0.0, 8.0, 14.57], [1.48, 9.34, 15.83], [4.21, 1.33, 16.04], [4.64, 6.67, 16.04], [1.48, 4.0, 16.26], [0.0, 0.0, 17.52], [2.95, 8.0, 17.52], [0.0, 5.33, 17.52], [2.95, 2.67, 17.52], [4.43, 4.0, 18.78], [1.26, 6.67, 18.99], [1.69, 1.33, 18.99], [4.43, 9.34, 19.21], [2.95, 5.33, 20.47], [0.0, 2.67, 20.47], [2.95, 0.0, 20.47], [0.0, 8.0, 20.47], [1.48, 9.34, 21.73], [4.21, 1.33, 21.94], [4.64, 6.67, 21.94], [1.48, 4.0, 22.16], [0.0, 0.0, 23.42], [2.95, 8.0, 23.42], [0.0, 5.33, 23.42], [2.95, 2.67, 23.42], [4.43, 4.0, 24.68], [1.26, 6.67, 24.9], [1.69, 1.33, 24.9], [4.44, 9.32, 25.03], [3.09, 5.53, 26.32], [0.07, 2.81, 26.45], [2.99, 10.6, 26.34], [0.07, 8.09, 26.31], [1.51, 9.29, 27.69], [4.3, 1.2, 27.79], [4.55, 7.05, 27.82], [1.29, 4.66, 27.99], [5.73, 10.46, 29.39], [3.13, 8.15, 29.59], [5.71, 5.84, 29.4], [2.23, 3.47, 29.65], [4.57, 3.8, 30.32], [2.45, 1.18, 29.37], [0.16, 4.8, 53.4], [4.74, 4.03, 52.26], [0.16, 6.38, 52.28], [1.48, 4.03, 52.26], [3.11, 6.62, 51.68], [1.64, 5.7, 51.39], [0.16, 3.03, 51.39], [4.57, 5.7, 51.39], [3.11, 3.02, 51.92], [0.15, 3.02, 49.53], [1.62, 5.67, 49.53], [3.1, 3.01, 49.71], [4.59, 5.67, 49.53], [3.1, 4.74, 48.96], [4.6, 7.44, 48.96], [0.15, 4.77, 48.92], [1.61, 7.44, 48.96], [4.58, 7.42, 47.06], [3.11, 4.75, 47.06], [1.63, 7.42, 47.06], [0.16, 4.75, 47.06], [4.58, 3.84, 46.41], [0.16, 6.51, 46.41], [1.63, 3.84, 46.41], [3.11, 6.51, 46.41], [0.16, 6.53, 44.53], [4.58, 3.86, 44.53], [3.11, 6.53, 44.53], [1.63, 3.86, 44.53], [0.16, 2.95, 43.89], [1.63, 5.62, 43.89], [3.11, 2.95, 43.89], [4.58, 5.62, 43.89], [1.63, 5.64, 42.01], [0.16, 2.97, 42.01], [4.58, 5.64, 42.01], [3.11, 2.97, 42.01], [4.58, 7.4, 41.36], [3.11, 4.73, 41.36], [1.63, 7.4, 41.36], [0.16, 4.73, 41.36], [3.11, 4.75, 39.49], [1.63, 2.08, 39.49], [0.16, 4.75, 39.49], [4.58, 2.08, 39.49], [0.16, 6.51, 38.84], [4.58, 3.84, 38.84], [3.11, 6.51, 38.84], [1.63, 3.84, 38.84], [4.58, 3.86, 36.96], [0.16, 6.53, 36.96], [1.63, 3.86, 36.96], [3.11, 6.53, 36.96], [1.63, 5.61, 36.31], [0.15, 2.95, 36.31], [4.58, 5.62, 36.31], [3.11, 2.95, 36.3], [0.15, 2.92, 34.43], [1.64, 5.61, 34.43], [3.11, 2.94, 34.41], [4.58, 5.62, 34.44], [3.12, 4.71, 33.76], [1.63, 2.01, 33.84], [0.15, 4.69, 33.8], [4.58, 2.02, 33.74], [4.54, 7.37, 31.85], [3.03, 4.89, 31.88], [4.64, 1.77, 31.84], [0.22, 4.76, 31.95], [0.13, 6.45, 31.18], [1.63, 3.74, 31.38], [3.0, 6.62, 31.24], [3.11, 10.14, 53.4], [1.79, 9.37, 52.26], [3.11, 1.05, 52.28], [4.43, 9.36, 52.26], [0.16, 1.28, 51.68], [4.59, 0.36, 51.39], [3.11, 8.36, 51.39], [1.62, 0.36, 51.39], [0.16, 8.36, 51.92], [3.1, 8.36, 49.53], [4.57, 0.34, 49.53], [0.15, 8.34, 49.71], [1.64, 0.34, 49.53], [0.15, 10.08, 48.96], [1.65, 2.11, 48.96], [3.1, 10.1, 48.92], [4.56, 2.11, 48.96], [1.63, 2.08, 47.06], [0.16, 10.08, 47.06], [4.58, 2.08, 47.06], [3.11, 10.08, 47.06], [1.63, 9.18, 46.41], [3.11, 1.17, 46.41], [4.58, 9.18, 46.41], [0.16, 1.17, 46.41], [3.11, 1.19, 44.53], [1.63, 9.19, 44.53], [0.16, 1.19, 44.53], [4.58, 9.19, 44.53], [3.11, 8.29, 43.89], [4.58, 0.29, 43.89], [0.16, 8.29, 43.89], [1.63, 0.29, 43.89], [4.58, 0.3, 42.01], [3.11, 8.31, 42.01], [1.63, 0.3, 42.01], [0.16, 8.31, 42.01], [1.63, 2.06, 41.36], [0.16, 10.07, 41.36], [4.58, 2.06, 41.36], [3.11, 10.07, 41.36], [0.16, 10.08, 39.49], [4.58, 7.42, 39.49], [3.11, 10.08, 39.49], [1.63, 7.42, 39.49], [3.11, 1.17, 38.84], [1.63, 9.18, 38.84], [0.16, 1.17, 38.84], [4.58, 9.18, 38.84], [1.63, 9.19, 36.96], [3.11, 1.19, 36.96], [4.58, 9.19, 36.96], [0.16, 1.19, 36.96], [4.58, 0.28, 36.32], [3.11, 8.28, 36.31], [1.63, 0.28, 36.33], [0.15, 8.28, 36.34], [3.1, 8.26, 34.43], [4.58, 0.26, 34.44], [0.14, 8.25, 34.48], [1.63, 0.25, 34.46], [0.16, 9.99, 33.85], [4.59, 7.37, 33.77], [3.11, 10.02, 33.8], [1.6, 7.37, 33.81], [1.59, 1.95, 31.99], [0.17, 9.88, 31.99], [1.53, 7.48, 31.92], [3.15, 9.98, 31.91], [3.05, 1.05, 31.28], [4.59, 9.09, 31.15], [0.24, 0.92, 31.29]], "largest_force_eV_per_A": 0.053}, "notes_on_the_results": {"known_limit": "Our DFT code often warns that a k-mesh, which is shifted off Γ, lacks the crystal's symmetry. For 107 bulk crystals with that warning, the HSE06 gaps were within 0.1 eV of VASP's. Its effect on the slabs is untested. ", "warnings": ["MgSiAs₂'s bare levels, and so the dipole, are those of its partly filled plane, and may be far from a real surface's. So may the line-up, where the crystals hardly bond.", "Alone, the slab of SiC carries a field, by which its bare levels were moved 0.65 eV.", "Alone, the slab of SiC has states deep in its gap, as a face that isn't fully reconstructed does. Its bare levels, the dipole and the work may therefore be far from a real surface's, and so may the line-up where the crystals hardly bond.", "The joined cell has next to no gap in r²SCAN, so the offsets depend on how the states there are filled.", "The joined cell has rearranged, moving an atom of As in MgSiAs₂ by 1.6 Å, and another search could end elsewhere."]}, "run_times": ["structure search with the learned potential PET-MAD and D3 (208 atoms): 1,201 s on 16 vCPUs (AMD EPYC).", "r²SCAN+rVV10 potentials and edges of a bulk crystal in our DFT code, 2 runs (2 to 8 atoms): 6 to 14 s each on 16 vCPUs (Intel Xeon).", "HSE06 band edges of a bulk crystal in our DFT code, 2 runs (2 to 8 atoms): 8 to 16 s each on 16 vCPUs (AMD EPYC, Intel Xeon).", "r²SCAN+rVV10 relaxation of a slab in our DFT code, 8 runs (64 to 208 atoms): 87 to 3,053 s each on 16 vCPUs (AMD EPYC, Intel Xeon).", "r²SCAN+rVV10 single point of a slab in our DFT code, 7 runs (64 to 208 atoms): 33 to 383 s each on 16 vCPUs (AMD EPYC, Intel Xeon)."]}